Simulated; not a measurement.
{"formula": "MgTe3O8", "space_group": "C2/c", "property": "Bader charges", "method": {"name": "r²SCAN, with Bader's analysis of the density", "program": "our DFT code", "known_error": "In our tests on over 100 crystals, our DFT code's and VASP's mean charges of an element differed by 0.01 e in the median, and by about 0.3 e at most, in perchlorates, where our DFT code's match a calculation with all the electrons."}, "notes": ["Sites are numbered by element in the order of the structure's list, and are given only where an element's atoms differ by 0.05 e or more.", "A Bader charge is not an oxidation state: in a salt it's usually smaller, and in an alloy it also counts how the atoms share the space.", "Our own script averages the atoms' charges, and gives any maximum of the density on a bond between two like atoms of a non-metal or metalloid to those atoms.", "The values leave out spin–orbit coupling.", "The remaining notes are on the crystal's structure and ground state.", "The gap in r²SCAN is typically 20 to 30% too narrow, by our tests."], "caution": "The crystal's structure or ground state is in some doubt; see the notes after the results.", "values": {"mean_charges_e": {"Mg": 1.8, "Te": 2.78, "O": -1.27}, "charges_of_unlike_sites_e": {"Te1": 3.42, "Te2": 2.46}, "mean_basin_volumes_Å3": {"Mg": 5.4, "Te": 12.9, "O": 13.1}}, "structure": {"cell": {"a": 12.294, "b": 5.383, "c": 10.07, "beta": 116.57}, "sites": [["Mg", "4e", 0, 0.457, 0.25], ["Te", "4a", 0, 0, 0], ["Te", "8f", 0.2199, 0.0758, 0.8608], ["O", "8f", 0.0759, 0.229, 0.6632], ["O", "8f", 0.1048, 0.1154, 0.4115], ["O", "8f", 0.1049, 0.2504, 0.1252], ["O", "8f", 0.1767, 0.3977, 0.9093]], "relaxed_in": "r²SCAN", "starting_structure": "a guess, made by putting other elements into another crystal's structure, and relaxing or resizing it with learned potentials"}, "ground_state": {"method": "r²SCAN", "program": "our DFT code", "energy_above_hull_meV_per_atom": 50, "magnetic_order": "none"}, "notes_on_the_results": {"notes": ["The remaining notes are on the crystal's structure and ground state.", "Learned potentials relaxed some other structures of this formula and put them higher, and DFT didn't calculate them, so one may still be lower."]}, "run_times": {"this_property": ["Our DFT code, r²SCAN single point with Bader charges (24 atoms, 144 k-points): 12 s on 16 vCPUs (AMD EPYC)."]}}